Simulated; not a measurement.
{"formula": "Ra2US6", "space_group": "P4_2/nmc", "property": "magnetic ordering temperature, exchange couplings and magnons", "method": {"name": "r²SCAN+rVV10 fit to collinear orders' energies, with a classical Monte Carlo", "program": "The DFT code and UppASD 6.0.2", "known_error": "Our tests had too few crystals with such spins to give its error."}, "notes": ["These values belong to the calculated collinear order, which may well not be the real one, and another order would have others.", "The couplings are from the energies of collinear orders, with the relaxed crystal held. 10 runs were made, in cells of up to 36 atoms. The k-meshes have 18 to 36 points. The order's distortion, which is averaged out of the structure, is left out of these runs too. It lowers the calculated order, so the model can understate that order's stability and its ordering temperature.", "The Curie–Weiss temperature is much rougher than an ordering temperature, and can have the wrong sign where couplings compete.", "With the same couplings, quantum spins S would have mean-field and Curie–Weiss temperatures (S + 1)/S times as large as these classical ones.", "The remaining notes are on the crystal's structure and ground state.", "Nearly all the compounds of Ra from which the hull is built are copies of like elements' compounds, so a missing competing phase is likelier than usual.", "A partly filled 5f shell has several states in r²SCAN, and a calculation can end in one that is up to 0.1 eV per atom above the lowest, with another gap and another ranking of the magnetic orders.", "The ground state's moments on uranium are the spins alone, without the orbital moments that spin–orbit coupling brings. The real moments on uranium, and their order, may be quite different, or they may vanish.", "r²SCAN puts the filled 5f levels of uranium too high and the empty ones too low, so the real gap may be much wider than r²SCAN's.", "With spin–orbit coupling a gap in r²SCAN+rVV10 is usually too narrow, so it needn't be nearer the real one than the gap without.", "r²SCAN+rVV10 can choose the wrong magnetic order, or give one to a crystal that really has none."], "caution": "Some of these results are doubtful; see the notes after them.", "structure": {"origin_choice": 2, "cell": {"a": 5.53, "c": 15.978}, "sites": [["Ra", "4c", 0.75, 0.25, 0.1163], ["U", "2a", 0.75, 0.25, 0.75], ["S", "4d", 0.25, 0.25, 0.2299], ["S", "8g", 0.25, 0.5623, 0.4143]], "relaxed_in": "r²SCAN+rVV10", "starting_structure": "a guess, made by putting other elements into another crystal's structure, with its cell estimated from like compounds, by learned potentials and a fit to DFT's volumes"}, "values": {"curie_temperature_K": null}, "ground_state": {"method": "r²SCAN+rVV10", "program": "dft", "energy_above_hull_meV_per_atom": 0, "magnetic_order": "ferromagnetic", "kind_of_order_is_decided_in_this_method": false}, "notes_on_the_results": {"notes": ["The fit is too poor for any of the figures below to be given as a value. Such a misfit comes from couplings of more than two spins, from orbitals that are filled differently in different orders, or from longer couplings than could be fitted.", "They are fitted to E = −Σ J e·e over pairs of unit vectors, so a positive J favours parallel spins. There are 3 couplings, out to 8.9 Å, which take in those of longer bonds. Of the couplings, 2 are too small to tell from none, and taken as none. The fit misses the energies by 43 meV per spin, where those energies span 150 meV per spin. The spins are U 2.0 μB, by the orders' net moments. Spin–orbit coupling is left out, and the functional describes the f moments of U badly, so what follows may be far from the truth.", "The chief couplings in meV, each with the first atom's number of such neighbours: U–U −16.1 (4 at 5.53 Å).", "All of one atom's couplings add up to: U −64.3 meV.", "Cooled in UppASD, the model ends in a spiral or canted state, 64 meV per spin below this order. In that state the U–U pairs at 5.53 Å that are parallel in this order have a mean cosine of −1.00. The gain is under twice what the fit misses its own energies by, so it doesn't show which state is really lower.", "In a classical Monte Carlo (UppASD) the cooled state orders at 108 K, against 249 K in mean field. That state isn't the collinear order that was calculated. In one direction its order has next to no stiffness, since its layers or chains are hardly coupled or since couplings cancel, and a lone layer or chain of such spins never quite orders. So the Monte Carlo's figure is only an estimate: the temperature at which the order spreads across the finite sample that was simulated, or across one of its layers. Whether and where the real crystal orders would depend on its anisotropy and on quantum fluctuations, which are left out. The Curie–Weiss temperature is −249 K for these classical spins.", "The remaining notes are on the crystal's structure and ground state.", "The magnetic order is undecided, since the lowest states are too close to rank with confidence.", "A distortion to a lower symmetry strains the crystal by up to 0.6% and shifts atoms by up to 0.02 Å, which is averaged out in the structure that is given."]}, "run_times": {"this_property": ["r²SCAN+rVV10 single point, 2 runs (18 atoms, 36 k-points, spin-polarised): 2.8 to 4.3 min each on 4 vCPUs (Intel Xeon).", "r²SCAN+rVV10 single point, 8 runs (36 atoms, spin-polarised): from 55 s (18 k-points) to 4.7 min (30 k-points) on 16 vCPUs, summing to 18 min.", "UppASD, classical Heisenberg Monte Carlo temperature scan with the model's ground state (2 spins and 4 couplings per cell, supercells of some thousands of spins): 47 s on 16 vCPUs (Intel Xeon).", "Together these used 5.6 vCPU-hours."]}}